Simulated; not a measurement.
{"material": "P6₃/mmc WSe₂(0001) on Fdd2 Au₂O₃(100)", "family": "junctions of semiconductors and insulators", "design": {"substrate": "Au2O3", "film": "WSe2", "fit": 1}, "method": "One abrupt interface between two stoichiometric slabs in vacuum, at 0 K, with the film strained to the substrate. Indices are on the axes of each space group's standard setting. Each crystal was relaxed beforehand in r²SCAN+rVV10 in VASP. The learned potential PET-MAD ranked its faces and endings, and with D3 chose the arrangement, and but for magnetic metals and some other magnets set the film's thinning and inner displacements and each slab's far face, which DFT holds as they are. r²SCAN+rVV10 in our DFT code (PAW, 480 eV, dipole correction) relaxed up to 6 Å on each side of the interface, and the same atoms of each slab alone, for up to three pairs of endings. The values are those of the pair with the highest work of separation less the cost of its two cuts, which is the potential's less what the bare slabs gain in DFT. Band edges are those of the unstrained bulk crystals in HSE06, plus any spin–orbit shift from r²SCAN in VASP, lined up by the atoms' potentials in each slab's middle, and followed to the interface along any field there.", "check_against_measurements": {"summary": "The valence offsets were compared with published measurements on 103 pairs, whatever face was measured, and the conduction offsets on 40, many of them derived from measured gaps. They were 0.91 and 0.93 eV off (root mean square). Half of the valence offsets were within 0.38 eV, but 19 missed by over 1 eV, and the worst by 3.9 eV. Sorted afterwards, those with a face that is said to be made neutral by a partly filled plane, or with a warning of a field, did no better than predicting no change, and those with a gap of over 6 eV were about 1.2 eV off. The work and the dipole are unchecked. About a fifth of the library was added after this comparison: most of its magnets, ordered alloys and semimetals, every crystal of over 24 atoms, and those with Pr, Nd or a noble gas.", "properties": {"valence offset": {"bar": "missed, with a mean error in a change of 0.92 eV, against a bar of 0.35 and 1.76 for predicting no change", "least_change_taken_as_resolved": "0.95 eV"}, "conduction offset": {"bar": "missed, with a mean error in a change of 0.70 eV, against a bar of 0.35 and 1.42 for predicting no change", "least_change_taken_as_resolved": "0.95 eV"}}}, "known_limit": "Our DFT code often warns that a k-mesh, which is shifted off Γ, lacks the crystal's symmetry. For 107 bulk crystals with that warning, the HSE06 gaps were within 0.1 eV of VASP's. Its effect on the slabs is untested.", "warnings": ["Nothing tests how far the two crystals would react in time, or whether this interface could be grown. Other faces, endings or oxygen contents can give very different values."], "caution": "Some of these results are doubtful; see the notes after them.", "substrate": {"formula": "Au2O3", "space_group": "Fdd2", "lattice_lengths_A": [10.542, 12.862, 3.847], "face": "(100)", "cells_in_the_ending": 1, "outer_planes_before_relaxing": "Au, O₂ at 1.1 Å, O at 1.4 Å, Au₂ at 2.6 Å (the cut goes through a plane of Au₂, and leaves it partly filled, with Au)", "on_the_relaxed_bare_face": "each element's outermost atom lies at a depth of 0.0 Å for Au and 0.1 Å for O", "hse06_gap_eV": 2.5, "r2scan_rvv10_gap_without_spin_orbit_coupling_eV": 1.28, "spin_orbit_coupling_included": true, "bare_ionisation_energy_eV": 7.68, "bare_electron_affinity_eV": 5.18}, "film": {"formula": "WSe2", "space_group": "P6_3/mmc", "lattice_lengths_A": [3.299, 3.299, 13.083], "face": "(0001)", "cells_in_the_ending": 1, "outer_planes_before_relaxing": "Se, W at 1.7 Å", "on_the_relaxed_bare_face": "each element's outermost atom lies at a depth of 0.0 Å for Se and 1.7 Å for W", "note": "The lattice lengths are the unstrained crystal's, and the bare levels the strained film's.", "hse06_gap_eV": 1.42, "r2scan_rvv10_gap_without_spin_orbit_coupling_eV": 1.12, "spin_orbit_coupling_included": true, "bare_ionisation_energy_eV": 5.07, "bare_electron_affinity_eV": 3.66}, "fit": "8 cells of WSe₂(0001) on 3 of Au₂O₃(100), with [5-4-10] along [01-3], in 74.2 Å² and 231 atoms; the film is strained by +1.0% and −2.5% in the plane and +0.7% along its normal", "values": {"valence_offset_eV": 1.53, "conduction_offset_eV": 0.44, "work_of_separation_J_per_m2": 0.47, "shortest_distance_across_A": 2.97, "interface_dipole_eV": -1.08, "alignment": "staggered (type II), with the lower conduction edge in Au₂O₃ and the higher valence edge in WSe₂"}, "standard_errors": {}, "definitions": {"valence_offset_eV": "The film's valence edge less the substrate's.", "conduction_offset_eV": "The film's conduction edge less the substrate's.", "work_of_separation_J_per_m2": "The energy to part the interface into two relaxed slabs, with the film still strained.", "shortest_distance_across_A": "The shortest distance between an atom of the substrate and one of the film.", "interface_dipole_eV": "How far joining raises the film's levels against the substrate's, from where a common vacuum level puts them."}, "search": ["the learned potential PET-MAD, with D3's dispersion, relaxed 32 placings, and has a work of separation of 0.54 J/m² for this one", "Au₂O₃ ends, before relaxing and in one cell of its face, in Au, O₂ at 1.1 Å, O at 1.4 Å, Au₂ at 2.6 Å (the cut goes through a plane of Au₂, and leaves it partly filled, with Au)", "WSe₂ ends, before relaxing and in one cell of its face, in Se, W at 1.7 Å"], "other_endings": [], "bonding": "shortest distance across 2.97 Å (Se–Au, the film's atom first); contacts within 1.17 times their covalent radii and 0.7 Å of both atoms' shortest: Se–Au 1.3 per nm² at 2.97 Å", "structure": {"cell_A": [[5.77, 6.431, 0.0], [-5.77, 6.431, 0.0], [0.0, 0.0, 61.44]], "symbols": "Au O O O Au Au O O O Au Au O O O Au Au O O O Au Au O O O Au Au O O O Au Au O O O Au Au O O O Au Au O O O Au Au O O O Au Au O O O Au Au O O O Au Au O O O Au Au O O O Au Au O O O Au Au O O O Au Au O O O Au Au O O O Au Au O O O Au Au O O O Au Au O O O Au Au O O O Au Au O O O Au Au O O O Au Au O O O Au Au O O O Au Au O O O Au Se W Se Se W Se Se W Se Se W Se Se W Se Se W Se Se W Se Se W Se Se W Se Se W Se Se W Se Se W Se Se W Se Se W Se Se W Se Se W Se Se W Se Se W Se Se W Se Se W Se Se W Se Se W Se Se W Se Se W Se Se W Se Se W Se Se W Se Se W Se Se W Se Se W Se Se W Se Se W Se", "substrate_atoms": 135, "positions_from_the_learned_potential_A": [[2.32, 8.64, 6.7], [-3.22, 4.19, 6.91], [-1.73, 6.67, 7.05], [0.4, 8.63, 7.25], [0.04, 10.35, 8.38], [0.84, 6.99, 8.51], [-2.4, 5.42, 9.57], [1.26, 9.68, 9.8], [-0.53, 7.49, 9.98], [-4.85, 5.86, 11.03], [-0.01, 9.07, 11.17], [0.48, 10.7, 12.22], [0.26, 6.43, 12.41], [2.41, 8.59, 12.6], [1.9, 10.23, 13.65], [-0.98, 7.02, 13.81], [-4.33, 5.37, 14.86], [-0.7, 9.65, 15.05], [1.44, 7.49, 15.24], [-2.91, 5.84, 16.28], [1.9, 9.06, 16.45], [-3.36, 4.27, 17.49], [-1.66, 6.43, 17.68], [0.48, 8.59, 17.88], [-0.02, 10.23, 18.92], [0.94, 7.02, 19.08], [-2.4, 5.37, 20.13], [1.22, 9.65, 20.32], [-0.48, 7.49, 20.51], [-4.83, 5.84, 21.55], [-0.02, 9.06, 21.72], [0.48, 10.7, 22.76], [0.26, 6.43, 22.95], [2.41, 8.59, 23.15], [1.91, 10.23, 24.2], [-1.0, 7.0, 24.33], [-4.37, 5.38, 25.39], [-0.65, 9.62, 25.56], [1.44, 7.45, 25.8], [-3.01, 5.88, 26.86], [1.95, 8.94, 27.0], [-3.46, 4.23, 28.1], [-1.76, 6.19, 28.35], [0.65, 8.66, 28.52], [0.41, 10.65, 28.68], [-1.52, 8.64, 6.7], [-1.3, 10.62, 6.91], [0.2, 0.24, 7.05], [-3.45, 8.63, 7.25], [1.96, 3.92, 8.38], [-3.01, 6.99, 8.51], [-0.48, 11.85, 9.57], [-2.58, 9.68, 9.8], [-4.37, 7.49, 9.98], [2.84, 5.86, 11.03], [1.91, 2.64, 11.17], [2.41, 4.27, 12.22], [-3.59, 6.43, 12.41], [-1.44, 8.59, 12.6], [-1.94, 10.23, 13.65], [-4.83, 7.02, 13.81], [3.37, 5.37, 14.86], [1.22, 3.22, 15.05], [-2.4, 7.49, 15.24], [4.79, 5.84, 16.28], [-1.94, 9.06, 16.45], [-1.44, 10.7, 17.49], [-5.51, 6.43, 17.68], [-3.36, 8.59, 17.88], [1.9, 3.8, 18.92], [-2.91, 7.02, 19.08], [-0.48, 11.8, 20.13], [-2.62, 9.65, 20.32], [-4.33, 7.49, 20.51], [2.86, 5.84, 21.55], [1.9, 2.63, 21.72], [2.41, 4.27, 22.76], [-3.59, 6.43, 22.95], [-1.44, 8.59, 23.15], [-1.93, 10.23, 24.2], [-4.85, 7.0, 24.34], [3.33, 5.37, 25.39], [1.25, 3.18, 25.57], [-2.4, 7.45, 25.8], [4.69, 5.88, 26.86], [-1.88, 8.95, 26.98], [-1.53, 10.66, 28.09], [0.18, 12.62, 28.34], [-3.19, 8.65, 28.47], [2.32, 4.2, 28.64], [0.4, 2.21, 6.7], [0.62, 4.19, 6.91], [2.12, 6.67, 7.05], [-1.53, 2.2, 7.25], [-1.89, 3.92, 8.38], [4.68, 6.99, 8.51], [1.44, 5.42, 9.57], [-0.66, 3.25, 9.8], [3.32, 7.49, 9.98], [-1.0, 5.86, 11.03], [-1.94, 2.64, 11.17], [-1.44, 4.27, 12.22], [4.11, 6.43, 12.41], [0.48, 2.16, 12.6], [-0.02, 3.8, 13.65], [2.86, 7.02, 13.81], [-0.48, 5.37, 14.86], [-2.62, 3.22, 15.05], [-0.48, 1.06, 15.24], [0.94, 5.84, 16.28], [-0.02, 2.63, 16.45], [0.48, 4.27, 17.49], [2.18, 6.43, 17.68], [-1.44, 2.16, 17.88], [-1.94, 3.8, 18.92], [4.79, 7.02, 19.08], [1.44, 5.37, 20.13], [-0.7, 3.22, 20.32], [3.37, 7.49, 20.51], [-0.98, 5.84, 21.55], [-1.94, 2.63, 21.72], [-1.44, 4.27, 22.76], [4.11, 6.43, 22.95], [0.48, 2.16, 23.15], [-0.02, 3.79, 24.2], [2.85, 7.0, 24.34], [-0.53, 5.37, 25.39], [-2.6, 3.18, 25.58], [-0.48, 1.01, 25.8], [0.83, 5.87, 26.85], [0.03, 2.52, 27.0], [0.39, 4.23, 28.1], [2.1, 6.18, 28.33], [-1.28, 2.23, 28.51], [-1.54, 4.21, 28.67], [-1.65, 5.52, 54.74], [-3.56, 5.51, 53.06], [-1.65, 5.52, 51.39], [-3.56, 5.52, 48.08], [-1.64, 5.52, 46.4], [-3.55, 5.52, 44.73], [-1.64, 5.52, 41.49], [-3.55, 5.52, 39.81], [-1.64, 5.52, 38.13], [-3.51, 5.52, 34.81], [-1.59, 5.53, 33.14], [-3.5, 5.53, 31.47], [1.23, 10.34, 54.74], [-0.68, 10.34, 53.06], [1.23, 10.34, 51.39], [-0.67, 10.34, 48.08], [1.24, 10.34, 46.4], [-0.67, 10.34, 44.73], [1.25, 10.34, 41.49], [-0.66, 10.34, 39.81], [1.25, 10.34, 38.13], [-0.62, 10.34, 34.82], [1.29, 10.34, 33.14], [-0.64, 10.34, 31.49], [1.23, 3.91, 54.74], [-0.68, 3.91, 53.06], [1.23, 3.91, 51.39], [-0.67, 3.91, 48.08], [1.24, 3.91, 46.4], [-0.67, 3.91, 44.73], [1.25, 3.91, 41.49], [-0.66, 3.91, 39.81], [1.25, 3.91, 38.13], [-0.62, 3.92, 34.82], [1.3, 3.91, 33.16], [-0.6, 3.91, 31.5], [-1.65, 2.3, 54.74], [2.21, 8.73, 53.06], [-1.65, 2.3, 51.39], [2.21, 8.73, 48.08], [-1.64, 2.3, 46.4], [2.22, 8.73, 44.73], [-1.64, 2.31, 41.49], [2.22, 8.74, 39.81], [-1.64, 2.31, 38.13], [2.26, 8.74, 34.81], [-1.6, 2.3, 33.15], [2.27, 8.73, 31.46], [1.23, 7.12, 54.74], [-0.68, 7.12, 53.06], [1.23, 7.12, 51.39], [-0.67, 7.13, 48.08], [1.24, 7.13, 46.4], [-0.67, 7.13, 44.73], [1.25, 7.13, 41.49], [-0.66, 7.13, 39.81], [1.25, 7.13, 38.13], [-0.62, 7.13, 34.82], [1.28, 7.14, 33.15], [-0.62, 7.13, 31.45], [-4.54, 7.12, 54.74], [5.09, 7.12, 53.06], [-4.54, 7.12, 51.39], [5.1, 7.13, 48.08], [-4.53, 7.13, 46.4], [5.1, 7.13, 44.73], [-4.52, 7.13, 41.49], [5.11, 7.13, 39.81], [-4.52, 7.13, 38.13], [-0.62, 0.7, 34.82], [-4.49, 7.13, 33.15], [-0.62, 0.7, 31.46], [4.12, 5.52, 54.74], [2.21, 5.51, 53.06], [4.12, 5.52, 51.39], [2.21, 5.52, 48.08], [4.13, 5.52, 46.4], [2.22, 5.52, 44.73], [4.13, 5.52, 41.49], [2.22, 5.52, 39.81], [4.13, 5.52, 38.13], [2.27, 5.53, 34.83], [4.18, 5.53, 33.16], [2.27, 5.53, 31.49], [-1.65, 8.73, 54.74], [-3.56, 8.73, 53.06], [-1.65, 8.73, 51.39], [-3.56, 8.73, 48.08], [-1.64, 8.73, 46.4], [-3.55, 8.73, 44.73], [-1.64, 8.74, 41.49], [-3.55, 8.74, 39.81], [-1.64, 8.74, 38.13], [-3.51, 8.73, 34.83], [-1.6, 8.72, 33.15], [-3.51, 8.73, 31.48]], "relaxed_positions_A": [[2.32, 8.64, 6.7], [-3.22, 4.19, 6.91], [-1.73, 6.67, 7.05], [0.4, 8.63, 7.25], [0.04, 10.35, 8.38], [0.84, 6.99, 8.51], [-2.4, 5.42, 9.57], [1.26, 9.68, 9.8], [-0.53, 7.49, 9.98], [-4.85, 5.86, 11.03], [-0.01, 9.07, 11.17], [0.48, 10.7, 12.22], [0.26, 6.43, 12.41], [2.41, 8.59, 12.6], [1.9, 10.23, 13.65], [-0.98, 7.02, 13.81], [-4.33, 5.37, 14.86], [-0.7, 9.65, 15.05], [1.44, 7.49, 15.24], [-2.91, 5.84, 16.28], [1.9, 9.06, 16.45], [-3.36, 4.27, 17.49], [-1.66, 6.43, 17.68], [0.48, 8.59, 17.88], [-0.02, 10.23, 18.92], [0.94, 7.02, 19.08], [-2.4, 5.37, 20.13], [1.22, 9.65, 20.32], [-0.48, 7.49, 20.51], [-4.83, 5.84, 21.55], [-0.02, 9.06, 21.72], [0.48, 10.7, 22.76], [0.26, 6.43, 22.95], [2.41, 8.59, 23.15], [1.91, 10.23, 24.19], [-1.0, 7.0, 24.33], [-4.36, 5.38, 25.38], [-0.66, 9.63, 25.55], [1.44, 7.44, 25.78], [-3.0, 5.87, 26.85], [1.95, 8.94, 26.98], [-3.45, 4.21, 28.05], [-1.78, 6.16, 28.37], [0.69, 8.65, 28.51], [0.42, 10.62, 28.66], [-1.52, 8.64, 6.7], [-1.3, 10.62, 6.91], [0.2, 0.24, 7.05], [-3.45, 8.63, 7.25], [1.96, 3.92, 8.38], [-3.01, 6.99, 8.51], [-0.48, 11.85, 9.57], [-2.58, 9.68, 9.8], [-4.37, 7.49, 9.98], [2.84, 5.86, 11.03], [1.91, 2.64, 11.17], [2.41, 4.27, 12.22], [-3.59, 6.43, 12.41], [-1.44, 8.59, 12.6], [-1.94, 10.23, 13.65], [-4.83, 7.02, 13.81], [3.37, 5.37, 14.86], [1.22, 3.22, 15.05], [-2.4, 7.49, 15.24], [4.79, 5.84, 16.28], [-1.94, 9.06, 16.45], [-1.44, 10.7, 17.49], [-5.51, 6.43, 17.68], [-3.36, 8.59, 17.88], [1.9, 3.8, 18.92], [-2.91, 7.02, 19.08], [-0.48, 11.8, 20.13], [-2.62, 9.65, 20.32], [-4.33, 7.49, 20.51], [2.86, 5.84, 21.55], [1.9, 2.63, 21.72], [2.41, 4.27, 22.76], [-3.59, 6.43, 22.95], [-1.44, 8.59, 23.15], [-1.93, 10.23, 24.19], [-4.84, 7.01, 24.34], [3.34, 5.38, 25.38], [1.23, 3.19, 25.58], [-2.39, 7.44, 25.79], [4.7, 5.86, 26.85], [-1.87, 8.95, 26.96], [-1.52, 10.65, 28.06], [0.17, 12.59, 28.35], [-3.15, 8.65, 28.46], [2.33, 4.19, 28.59], [0.4, 2.21, 6.7], [0.62, 4.19, 6.91], [2.12, 6.67, 7.05], [-1.53, 2.2, 7.25], [-1.89, 3.92, 8.38], [4.68, 6.99, 8.51], [1.44, 5.42, 9.57], [-0.66, 3.25, 9.8], [3.32, 7.49, 9.98], [-1.0, 5.86, 11.03], [-1.94, 2.64, 11.17], [-1.44, 4.27, 12.22], [4.11, 6.43, 12.41], [0.48, 2.16, 12.6], [-0.02, 3.8, 13.65], [2.86, 7.02, 13.81], [-0.48, 5.37, 14.86], [-2.62, 3.22, 15.05], [-0.48, 1.06, 15.24], [0.94, 5.84, 16.28], [-0.02, 2.63, 16.45], [0.48, 4.27, 17.49], [2.18, 6.43, 17.68], [-1.44, 2.16, 17.88], [-1.94, 3.8, 18.92], [4.79, 7.02, 19.08], [1.44, 5.37, 20.13], [-0.7, 3.22, 20.32], [3.37, 7.49, 20.51], [-0.98, 5.84, 21.55], [-1.94, 2.63, 21.72], [-1.44, 4.27, 22.76], [4.11, 6.43, 22.95], [0.48, 2.16, 23.15], [-0.02, 3.79, 24.19], [2.85, 7.0, 24.34], [-0.54, 5.37, 25.38], [-2.6, 3.19, 25.57], [-0.47, 1.01, 25.8], [0.83, 5.87, 26.83], [0.02, 2.52, 27.0], [0.39, 4.23, 28.07], [2.08, 6.16, 28.31], [-1.25, 2.22, 28.52], [-1.54, 4.19, 28.68], [-1.6, 5.52, 54.66], [-3.52, 5.52, 52.99], [-1.6, 5.52, 51.32], [-3.51, 5.52, 48.0], [-1.59, 5.52, 46.33], [-3.51, 5.52, 44.65], [-1.59, 5.52, 41.41], [-3.5, 5.52, 39.74], [-1.59, 5.52, 38.06], [-3.48, 5.53, 34.79], [-1.57, 5.54, 33.12], [-3.48, 5.53, 31.44], [1.28, 10.34, 54.66], [-0.63, 10.34, 52.99], [1.28, 10.34, 51.32], [-0.62, 10.34, 48.0], [1.29, 10.34, 46.33], [-0.62, 10.34, 44.65], [1.3, 10.35, 41.41], [-0.61, 10.35, 39.74], [1.3, 10.35, 38.06], [-0.59, 10.35, 34.79], [1.32, 10.35, 33.12], [-0.61, 10.35, 31.47], [1.28, 3.91, 54.66], [-0.63, 3.91, 52.99], [1.28, 3.91, 51.32], [-0.62, 3.91, 48.0], [1.29, 3.91, 46.33], [-0.62, 3.91, 44.65], [1.3, 3.92, 41.41], [-0.61, 3.92, 39.74], [1.3, 3.92, 38.06], [-0.6, 3.92, 34.8], [1.33, 3.92, 33.14], [-0.58, 3.92, 31.48], [-1.6, 2.3, 54.66], [2.25, 8.73, 52.99], [-1.6, 2.3, 51.32], [2.26, 8.74, 48.0], [-1.59, 2.31, 46.33], [2.26, 8.74, 44.65], [-1.59, 2.31, 41.41], [2.27, 8.74, 39.74], [-1.59, 2.31, 38.06], [2.29, 8.75, 34.8], [-1.57, 2.31, 33.12], [2.3, 8.74, 31.43], [1.28, 7.13, 54.66], [-0.63, 7.13, 52.99], [1.28, 7.13, 51.32], [-0.62, 7.13, 48.0], [1.29, 7.13, 46.33], [-0.62, 7.13, 44.65], [1.3, 7.13, 41.41], [-0.61, 7.13, 39.74], [1.3, 7.13, 38.06], [-0.6, 7.14, 34.8], [1.31, 7.15, 33.12], [-0.6, 7.14, 31.42], [-4.49, 7.13, 54.66], [5.14, 7.13, 52.99], [-4.49, 7.13, 51.32], [5.15, 7.13, 48.0], [-4.48, 7.13, 46.33], [5.15, 7.13, 44.65], [-4.47, 7.13, 41.41], [5.16, 7.13, 39.74], [-4.47, 7.13, 38.06], [-0.6, 0.71, 34.81], [-4.47, 7.14, 33.12], [-0.6, 0.71, 31.43], [4.17, 5.52, 54.66], [2.25, 5.52, 52.99], [4.17, 5.52, 51.32], [2.26, 5.52, 48.0], [4.18, 5.52, 46.33], [2.26, 5.52, 44.65], [4.18, 5.52, 41.41], [2.27, 5.52, 39.74], [4.18, 5.52, 38.06], [2.29, 5.54, 34.8], [4.2, 5.54, 33.13], [2.29, 5.53, 31.47], [-1.6, 8.73, 54.66], [-3.52, 8.73, 52.99], [-1.6, 8.73, 51.32], [-3.51, 8.74, 48.0], [-1.59, 8.74, 46.33], [-3.51, 8.74, 44.65], [-1.59, 8.74, 41.41], [-3.5, 8.74, 39.74], [-1.59, 8.74, 38.06], [-3.48, 8.74, 34.81], [-1.58, 8.73, 33.12], [-3.49, 8.74, 31.46]], "largest_force_eV_per_A": 0.079}, "notes_on_the_results": {"warnings": ["Alone, the slab of Au₂O₃ has states deep in its gap, as a face that isn't fully reconstructed does. Its bare levels, the dipole and the work may therefore be far from a real surface's, and so may the line-up where the crystals hardly bond.", "The joined cell has next to no gap in r²SCAN, so the offsets depend on how the states there are filled."]}, "run_times": ["structure search with the learned potential PET-MAD and D3 (231 atoms): 422 s on 16 vCPUs (AMD EPYC).", "r²SCAN+rVV10 potentials and edges of a bulk crystal in our DFT code, 2 runs (6 to 10 atoms): 6 to 10 s each on 16 vCPUs (AMD EPYC).", "HSE06 band edges of a bulk crystal in our DFT code, 2 runs (6 to 10 atoms): 13 to 15 s each on 16 vCPUs (AMD EPYC).", "r²SCAN+rVV10 relaxation of a slab in our DFT code, 3 runs (96 to 231 atoms): 95 to 1,069 s each on 16 vCPUs (AMD EPYC, Intel Xeon).", "r²SCAN+rVV10 single point of a slab in our DFT code (231 atoms): 684 s on 60 vCPUs (Intel Xeon).", "r²SCAN+rVV10 single point of a slab in our DFT code, 2 runs (96 to 135 atoms): 124 to 232 s each on 16 vCPUs (AMD EPYC, Intel Xeon)."]}